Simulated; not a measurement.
{"formula": "Ra2LuSbO6", "space_group": "Fm-3m", "property": "band gap", "method": {"name": "HSE06, without phonons or spin–orbit coupling, but for the values that name the coupling", "program": "dft", "known_error": "In our tests on crystals other than halides to which it gave 4 to 6 eV, HSE06 missed 14 measured band gaps by 0.4 eV on average, nearly always too narrow, and 28 edges of absorption by as much, either way."}, "notes": ["The change that spin–orbit coupling makes to the gap is from HSE06 made self-consistent with it.", "The remaining notes are on the crystal's structure and ground state.", "Nearly all the compounds of Ra from which the hull is built are copies of like elements' compounds, so a missing competing phase is likelier than usual."], "values": {"band_gap_eV": 5.0, "gap_type": "direct", "valence_top_at": "Γ", "conduction_bottom_at": "Γ", "least_direct_gap_eV": 5.0, "band_gap_with_spin_orbit_eV": 4.99, "least_direct_gap_with_spin_orbit_eV": 4.99}, "structure": {"cell": {"a": 8.456}, "sites": [["Ra", "8c", 0.25, 0.25, 0.25], ["Lu", "4a", 0, 0, 0], ["Sb", "4b", 0.5, 0.5, 0.5], ["O", "24e", 0.2622, 0, 0]], "relaxed_in": "r²SCAN", "starting_structure": "a guess, made by putting other elements into another crystal's structure, with its cell estimated from like compounds, by learned potentials and a fit to DFT's volumes"}, "ground_state": {"method": "r²SCAN", "program": "dft", "energy_above_hull_meV_per_atom": 0, "band_gap_eV": 4.0, "band_gap_with_spin_orbit_eV": 3.98, "magnetic_order": "none"}, "run_times": {"this_property": ["HSE06 single point (10 atoms, 4×4×4 k-mesh): 8 s on 16 vCPUs (AMD EPYC).", "HSE06 single point with band energies (10 atoms, 3×3×3 k-mesh, bands at 1 k-point): 4 s on 16 vCPUs (AMD EPYC).", "HSE06+SOC single point with band energies (10 atoms, 3×3×3 k-mesh, bands at 1 k-point): 83 s on 32 vCPUs (AMD EPYC).", "Together these used 47 vCPU-minutes."]}}